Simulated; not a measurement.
{"subject": "Diffusion of C along the Σ3 (111)[1-10] symmetric tilt boundary of Ir (fcc)", "series": ["Solutes and the host's own atoms diffusing along the Σ3 (111)[1-10] symmetric tilt boundary of Ir (fcc), in which the moving element changes", "Diffusion of C along grain boundaries of Ir (fcc), in which the boundary changes", "Diffusion of C along the Σ3 (111)[1-10] symmetric tilt boundary of metals, in which the host changes"], "method": "Plane-wave PAW r²SCAN, at a cutoff of 570 eV, with no spin–orbit coupling, zero-point energy, tunnelling or entropy. The periodic cell has 144 sites and one defect, 9.4 Å from its images. Its size is fixed, as are the atoms at its second boundary, 13.3 Å away. The perfect crystal's cell has 108 sites, and meshes that are about as dense. A learned potential proposed the defect's forms and the hops between them, some of several atoms at once, within about 4.5 Å of the boundary. An optimiser of ours then relaxed on r²SCAN's forces the forms that might be lowest, and the forms and saddles of the lowest routes, aiming at 0.03 eV/Å, on 6 k-points and with a Gaussian smearing of 0.25 eV. Those runs had no spin. Hops in which atoms pass from site to site in a ring round the cell were left out. Each relaxed hop was traced from end to end, in steps that move no atom by more than about 1 Å, so a short one may have no points but its ends and its top. No frequencies were calculated. Each energy is a single point on 30 k-points, with a search for lower electronic states, extrapolated from a smearing of 0.15 eV. There the program solves a few k-points and interpolates to the rest, and the search's trials take a coarser mesh. The other methods are such single points on r²SCAN's deciding structures, on 30 k-points, scaled to their own volume of Ir: PBEsol (390 eV, lengths × 0.9959) and RPBE (390 eV, lengths × 1.011). Lengths, charges and moments are r²SCAN's. A route is a chain of hops that carries C on without end, at least partly along the named direction, and its migration barrier is its highest point over that defect's lowest form. Each activation energy counts from the lowest state in its own cell, so where the boundary binds the mover it can have a higher one than the crystal and still carry more. An activation energy adds the cost of forming that defect from the lowest state of C in the same cell, with the host's atoms taken from or given to the perfect crystal. C was made to travel only as an interstitial.", "known_errors": "In random cases without a gap, a second search, twice as hard and on another potential, changed the easiest direction's value by 0.03 eV on average (2% of the mean value), and by over 0.1 eV in 4 of 32, and the other direction's by 0.02 eV on average (1% of the mean value), and by over 0.1 eV in 3 of 32. In tests, mostly of metals' grain boundaries, a new search in a cell of about twice the area changed the easiest direction's value by 0.15 eV on average (8% of the mean value), and by over 0.1 eV in 7 of 12, and the other direction's by 0.13 eV on average (6% of the mean value), and by over 0.1 eV in 3 of 11. One ordered boundary or interface at 0 K isn't a real one, which is more disordered and has many routes.", "lab_check": "This sort missed its lab check, of activation energies in metals. Differences between guests in one metal were off by 0.41 eV, or 148% of their measured size. Differences between metals' self-diffusion were off by 0.50 eV, or 54% of their measured size. Most guests' measurements are of the triple product, which includes segregation, and were compared with the route's top over the guest in the perfect crystal. The median of three of our higher-energy boundaries stood for a polycrystal. Each was taken in its easiest direction, though a real polycrystal needs the harder ones too.", "clean_boundary": {"method": "r²SCAN", "crystal": "fcc", "sigma": 3, "disorientation_deg": 60.0, "excess_volume_A": 0.0, "work_of_separation_J_m2": 4.87, "roomiest_hole_radius_A": 1.93, "roomiest_hole_radius_in_the_bulk_A": 1.92, "repeat_in_coincidence_cells": 1, "found_by": "A search of 3,887 trials on interatomic potentials, ranked by the learned PET-MAD, varied the grains' slide, the boundary's number of atoms and its repeat, at the crystal's composition. r²SCAN relaxed the lowest candidates, and this is the lowest of those that ended soundly, or the simplest that ties with it."}, "in_the_perfect_crystal": [{"defect": "C on a site", "searched": {"PET-MAD": {"starts": 5, "forms": 1}, "r²SCAN": {"forms": 1}}, "forms": [{"form": "A", "C": {"neighbours_A": {"Ir": [1.99, 1.99, 1.99, 1.99, 2.05]}, "next_atom_beyond_those_A": 3.32, "Voronoi_volume_A3": 11.3, "from_the_nearest_Ir_site_A": 1.87, "Bader_charge_e": -0.59}, "over_the_lowest_form_eV": {"r²SCAN": 0.0}}], "lowest_form_over_the_lowest_state_of_C_here_eV": {"r²SCAN": 0.56, "PBEsol": 0.84, "RPBE": 0.58}}, {"defect": "C as an interstitial", "searched": {"PET-MAD": {"starts": 23, "forms": 2, "paths": 8}, "r²SCAN": {"forms": 2, "paths": 1}}, "forms": [{"form": "A", "C": {"neighbours_A": {"Ir": [2.03, 2.03, 2.03, 2.03, 2.03, 2.03]}, "next_atom_beyond_those_A": 3.37, "Voronoi_volume_A3": 8.4, "Bader_charge_e": -0.67}, "over_the_lowest_form_eV": {"r²SCAN": 0.0}}, {"form": "B", "C": {"neighbours_A": {"Ir": [1.9, 1.9, 1.9, 1.9]}, "next_atom_beyond_those_A": 3.2, "Voronoi_volume_A3": 10.2, "Bader_charge_e": -0.52}, "over_the_lowest_form_eV": {"r²SCAN": 0.63}}], "lowest_form_over_the_lowest_state_of_C_here_eV": {"r²SCAN": 0.0, "PBEsol": 0.0, "RPBE": 0.0}, "main_hops": [{"hop": 1, "between_forms": ["A", "B"], "atoms_that_move_A": [["C", 1.66]], "C_at_the_top": {"neighbours_A": {"Ir": [1.85, 1.85, 1.85]}, "next_atom_beyond_those_A": 2.44, "Voronoi_volume_A3": 9.5, "Bader_charge_e": -0.49}, "top_over_its_two_ends_eV": {"r²SCAN": [1.55, 0.92]}, "top_over_the_lowest_form_eV": {"r²SCAN": 1.55}}], "lowest_route_in_any_direction": {"hops_in_a_repeat": 2, "repeat_A": 2.72, "highest_hop": 1, "migration_barrier_eV": {"r²SCAN": 1.55, "PBEsol": 1.73, "RPBE": 1.49}}}], "at_the_boundary": [{"defect": "C on a site", "searched": {"PET-MAD": {"starts": 15, "forms": 4}, "r²SCAN": {"forms": 2}}, "forms": [{"form": "A", "C": {"height_A": 1.08, "neighbours_A": {"Ir": [1.99, 1.99, 2.0, 2.0, 2.05]}, "next_atom_beyond_those_A": 3.31, "Voronoi_volume_A3": 11.4, "from_the_nearest_Ir_site_A": 1.86, "Bader_charge_e": -0.6}, "over_the_lowest_form_eV": {"r²SCAN": 0.0}}, {"form": "B", "C": {"height_A": 3.29, "neighbours_A": {"Ir": [1.99, 1.99, 1.99, 1.99, 2.05]}, "next_atom_beyond_those_A": 3.3, "Voronoi_volume_A3": 11.3, "from_the_nearest_Ir_site_A": 1.85, "Bader_charge_e": -0.59}, "over_the_lowest_form_eV": {"r²SCAN": 0.05}}], "lowest_form_over_the_lowest_state_of_C_here_eV": {"r²SCAN": 0.35, "PBEsol": 0.66, "RPBE": 0.41}}, {"defect": "C as an interstitial", "searched": {"PET-MAD": {"starts": 44, "forms": 6, "paths": 38}, "r²SCAN": {"forms": 3, "paths": 1}}, "forms": [{"form": "A", "C": {"height_A": 3.32, "neighbours_A": {"Ir": [2.03, 2.03, 2.03, 2.03, 2.03, 2.03]}, "next_atom_beyond_those_A": 3.36, "Voronoi_volume_A3": 8.4, "Bader_charge_e": -0.67}, "over_the_lowest_form_eV": {"r²SCAN": 0.0}}, {"form": "B", "C": {"height_A": 1.14, "neighbours_A": {"Ir": [2.03, 2.03, 2.03, 2.04, 2.04, 2.05]}, "next_atom_beyond_those_A": 3.35, "Voronoi_volume_A3": 8.4, "Bader_charge_e": -0.69}, "over_the_lowest_form_eV": {"r²SCAN": 0.06}}, {"form": "C", "C": {"height_A": 0.67, "neighbours_A": {"Ir": [1.87, 1.91, 1.92, 1.92]}, "next_atom_beyond_those_A": 2.96, "Voronoi_volume_A3": 10.1, "Bader_charge_e": -0.49}, "over_the_lowest_form_eV": {"r²SCAN": 0.28}}], "lowest_form_over_the_lowest_state_of_C_here_eV": {"r²SCAN": 0.0, "PBEsol": 0.0, "RPBE": 0.0}, "main_hops": [{"hop": 1, "between_forms": ["C", "B"], "atoms_that_move_A": [["C", 1.64]], "C_at_the_top": {"height_A": 0.86, "neighbours_A": {"Ir": [1.85, 1.87, 1.87]}, "next_atom_beyond_those_A": 2.47, "Voronoi_volume_A3": 9.5, "Bader_charge_e": -0.49}, "top_over_its_two_ends_eV": {"r²SCAN": [0.92, 1.14]}, "top_over_the_lowest_form_eV": {"r²SCAN": 1.2}}], "lowest_route_along_[1-10]": {"hops_in_a_repeat": 2, "repeat_A": {"[1-10]": 1.36, "[11-2]": 2.35}, "highest_hop": 1, "migration_barrier_eV": {"r²SCAN": 1.2, "PBEsol": 1.41, "RPBE": 1.19}}, "lowest_route_along_[11-2]": {"hops_in_a_repeat": 2, "repeat_A": {"[1-10]": 1.36, "[11-2]": 2.35}, "highest_hop": 1, "migration_barrier_eV": {"r²SCAN": 1.2, "PBEsol": 1.41, "RPBE": 1.19}}}], "result": {"in the perfect crystal": {"carried_in_r²SCAN_by": "C as an interstitial", "activation_energy_eV": {"r²SCAN": 1.55, "PBEsol": 1.73, "RPBE": 1.49}}, "along [1-10]": {"carried_in_r²SCAN_by": "C as an interstitial", "activation_energy_eV": {"r²SCAN": 1.2, "PBEsol": 1.41, "RPBE": 1.19}}, "along [11-2]": {"carried_in_r²SCAN_by": "C as an interstitial", "activation_energy_eV": {"r²SCAN": 1.2, "PBEsol": 1.41, "RPBE": 1.19}}, "segregation_energy_eV_negative_if_bound": {"r²SCAN": 0.02, "PBEsol": 0.01, "RPBE": 0.01}, "easiest_top_over_the_lowest_state_in_the_perfect_crystal_eV": {"r²SCAN": 1.23, "PBEsol": 1.42, "RPBE": 1.2}, "easiest_direction_less_the_perfect_crystal_eV": {"r²SCAN": -0.34, "PBEsol": -0.32, "RPBE": -0.3}, "agreement": "The methods agree on the sign. In r²SCAN, PBEsol and RPBE the activation energy is lower along the boundary. They span 0.04 eV, or 12% of the largest.", "with_the_segregation_energy_counted": {"about": "That difference plus the segregation energy is the change in the activation energy of the flux of C, while it's dilute and in equilibrium with the perfect crystal. A strongly bound one soon fills its sites, and then gains less.", "easiest_direction_less_the_perfect_crystal_eV": {"r²SCAN": -0.32, "PBEsol": -0.31, "RPBE": -0.29}, "agreement": "The methods agree on the sign. In r²SCAN, PBEsol and RPBE that flux has a lower activation energy along the boundary. They span 0.03 eV, or 9% of the largest."}, "log10_rates": {"about": "The common logarithm of (kT/h) exp(−E/kT), per second, with that activation energy as E. The prefactor is assumed, and entropies and correlation are left out, so it may be off by a few powers of ten.", "at_100_C": {"easiest direction": {"r²SCAN": -3.3, "PBEsol": -6.2, "RPBE": -3.2, "spread": 3.0}, "perfect crystal": {"r²SCAN": -8.0, "PBEsol": -10.5, "RPBE": -7.2, "spread": 3.3}}, "at_400_C": {"easiest direction": {"r²SCAN": 4.2, "PBEsol": 2.6, "RPBE": 4.2, "spread": 1.6}, "perfect crystal": {"r²SCAN": 1.5, "PBEsol": 0.2, "RPBE": 2.0, "spread": 1.8}}}}, "structures": {"of": "C as an interstitial, at the boundary, relaxed in r²SCAN", "cell_A": [[8.1564, -4.7091, 0.0], [8.1564, 4.7091, 0.0], [0.0, 0.0, 26.646]], "boundary_at_z_A": 13.32, "symbols": "Ir Ir Ir Ir Ir Ir Ir Ir Ir Ir Ir Ir Ir Ir Ir Ir Ir Ir Ir Ir Ir Ir Ir Ir Ir Ir Ir Ir Ir Ir Ir Ir Ir Ir Ir Ir Ir Ir Ir Ir Ir Ir Ir Ir Ir Ir Ir Ir Ir Ir Ir Ir Ir Ir Ir Ir Ir Ir Ir Ir Ir Ir Ir Ir Ir Ir Ir Ir Ir Ir Ir Ir Ir Ir Ir Ir Ir Ir Ir Ir Ir Ir Ir Ir Ir Ir Ir Ir Ir Ir Ir Ir Ir Ir Ir Ir Ir Ir Ir Ir Ir Ir Ir Ir Ir Ir Ir Ir Ir Ir Ir Ir Ir Ir Ir Ir Ir Ir Ir Ir Ir Ir Ir Ir Ir Ir Ir Ir Ir Ir Ir Ir Ir Ir Ir Ir Ir Ir Ir Ir Ir Ir Ir Ir C", "lowest_form_A": [[0.68, 1.18, 0.0], [3.4, 1.18, 0.0], [4.76, 3.53, 0.0], [4.76, -1.18, 0.0], [6.12, 1.18, 0.0], [7.48, 3.53, 0.0], [7.48, -1.18, 0.0], [8.84, 1.18, 0.0], [10.2, 3.53, 0.0], [10.2, -1.18, 0.0], [11.56, 1.18, 0.0], [14.27, 1.18, 0.0], [2.04, 0.39, 2.22], [2.04, 1.96, 4.43], [0.68, 1.17, 6.65], [2.04, 0.38, 8.89], [2.07, 1.94, 11.12], [0.69, 1.17, 13.35], [2.04, 1.96, 15.57], [2.04, 0.39, 17.78], [0.68, 1.18, 20.0], [2.04, 1.96, 22.22], [2.04, 0.39, 24.42], [4.76, 0.39, 2.22], [4.76, 1.96, 4.43], [3.4, 1.18, 6.65], [4.73, 0.41, 8.87], [4.76, 1.97, 11.1], [3.4, 1.17, 13.34], [4.76, 1.96, 15.57], [4.76, 0.39, 17.78], [3.4, 1.18, 20.0], [4.76, 1.96, 22.22], [4.76, 0.39, 24.42], [6.12, 2.74, 2.22], [6.12, 4.32, 4.43], [4.76, 3.53, 6.65], [6.11, 2.75, 8.89], [6.11, 4.31, 11.1], [4.76, 3.53, 13.34], [6.12, 4.32, 15.57], [6.12, 2.75, 17.78], [4.76, 3.53, 20.0], [6.12, 4.32, 22.22], [6.12, 2.75, 24.42], [6.12, -1.96, 2.22], [6.11, -0.39, 4.43], [4.75, -1.17, 6.65], [6.05, -2.01, 8.82], [6.04, -0.35, 11.17], [4.76, -1.18, 13.35], [6.12, -0.39, 15.58], [6.12, -1.96, 17.78], [4.76, -1.18, 20.0], [6.12, -0.39, 22.22], [6.12, -1.96, 24.42], [7.48, 0.39, 2.22], [7.48, 1.96, 4.43], [6.11, 1.18, 6.65], [7.48, 0.48, 8.82], [7.48, 1.99, 11.12], [6.12, 1.18, 13.35], [7.48, 1.96, 15.57], [7.48, 0.39, 17.78], [6.12, 1.18, 20.0], [7.48, 1.96, 22.22], [7.48, 0.39, 24.42], [8.84, 2.74, 2.22], [8.84, 4.32, 4.43], [7.48, 3.53, 6.65], [8.85, 2.75, 8.89], [8.85, 4.31, 11.1], [7.48, 3.53, 13.34], [8.84, 4.32, 15.57], [8.84, 2.75, 17.78], [7.48, 3.53, 20.0], [8.84, 4.32, 22.22], [8.84, 2.75, 24.42], [8.84, -1.96, 2.22], [8.84, -0.39, 4.43], [7.48, -1.18, 6.62], [8.91, -2.01, 8.82], [8.92, -0.35, 11.17], [7.48, -1.18, 13.38], [8.84, -0.39, 15.58], [8.84, -1.96, 17.78], [7.48, -1.18, 20.0], [8.84, -0.39, 22.22], [8.84, -1.96, 24.42], [10.2, 0.39, 2.22], [10.2, 1.96, 4.43], [8.85, 1.18, 6.65], [10.23, 0.41, 8.87], [10.2, 1.97, 11.1], [8.84, 1.18, 13.35], [10.2, 1.96, 15.57], [10.2, 0.39, 17.78], [8.84, 1.18, 20.0], [10.2, 1.96, 22.22], [10.2, 0.39, 24.42], [11.56, 2.75, 2.22], [11.56, 4.32, 4.43], [10.2, 3.53, 6.65], [11.55, 2.75, 8.89], [11.55, 4.31, 11.1], [10.2, 3.53, 13.34], [11.56, 4.31, 15.57], [11.56, 2.74, 17.78], [10.2, 3.53, 20.0], [11.56, 4.32, 22.22], [11.56, 2.75, 24.42], [11.56, -1.96, 2.22], [11.56, -0.39, 4.43], [10.2, -1.17, 6.65], [11.57, -1.96, 8.89], [11.57, -0.4, 11.1], [10.21, -1.18, 13.35], [11.56, -0.4, 15.57], [11.56, -1.96, 17.78], [10.2, -1.18, 20.0], [11.56, -0.39, 22.22], [11.56, -1.96, 24.42], [12.92, 0.39, 2.22], [12.91, 1.96, 4.43], [11.56, 1.18, 6.65], [12.92, 0.38, 8.89], [12.89, 1.94, 11.12], [11.56, 1.18, 13.34], [12.92, 1.96, 15.57], [12.92, 0.39, 17.78], [11.56, 1.18, 20.0], [12.92, 1.96, 22.22], [12.92, 0.39, 24.42], [15.64, 0.39, 2.22], [15.63, 1.96, 4.43], [14.28, 1.17, 6.65], [15.64, 0.36, 8.87], [15.64, 1.87, 11.17], [14.28, 1.17, 13.35], [15.64, 1.96, 15.58], [15.64, 0.39, 17.78], [14.28, 1.18, 20.0], [15.64, 1.96, 22.22], [15.63, 0.39, 24.42], [7.48, -1.18, 10.0]], "top_of_the_easiest_route_A": [[0.68, 1.18, 0.0], [3.4, 1.18, 0.0], [4.76, 3.53, 0.0], [4.76, -1.18, 0.0], [6.12, 1.18, 0.0], [7.48, 3.53, 0.0], [7.48, -1.18, 0.0], [8.84, 1.18, 0.0], [10.2, 3.53, 0.0], [10.2, -1.18, 0.0], [11.56, 1.18, 0.0], [14.27, 1.18, 0.0], [2.03, 0.39, 2.22], [2.03, 1.96, 4.42], [0.66, 1.17, 6.64], [2.04, 0.32, 8.8], [1.92, 1.89, 10.84], [0.7, 1.18, 13.33], [2.06, 1.97, 15.59], [2.06, 0.4, 17.79], [0.69, 1.18, 20.0], [2.05, 1.97, 22.22], [2.04, 0.4, 24.42], [4.75, 0.39, 2.22], [4.75, 1.96, 4.42], [3.39, 1.16, 6.64], [4.74, 0.38, 8.87], [4.76, 1.94, 11.08], [3.58, 1.04, 13.48], [4.79, 1.98, 15.62], [4.78, 0.4, 17.8], [3.41, 1.18, 20.0], [4.77, 1.97, 22.22], [4.76, 0.4, 24.42], [6.11, 2.74, 2.22], [6.11, 4.31, 4.42], [4.75, 3.52, 6.64], [6.1, 2.74, 8.87], [6.11, 4.31, 11.08], [4.8, 3.55, 13.36], [6.14, 4.32, 15.58], [6.14, 2.76, 17.8], [4.77, 3.54, 20.01], [6.13, 4.32, 22.22], [6.12, 2.75, 24.42], [6.11, -1.97, 2.22], [6.1, -0.4, 4.42], [4.75, -1.18, 6.64], [6.09, -1.97, 8.86], [6.1, -0.41, 11.09], [4.81, -1.22, 13.32], [6.14, -0.39, 15.58], [6.14, -1.96, 17.78], [4.77, -1.17, 20.01], [6.13, -0.39, 22.22], [6.12, -1.96, 24.43], [7.47, 0.39, 2.22], [7.47, 1.96, 4.42], [6.11, 1.17, 6.65], [7.46, 0.39, 8.86], [7.46, 1.96, 11.08], [6.19, 1.19, 13.34], [7.5, 1.98, 15.58], [7.48, 0.41, 17.81], [6.13, 1.18, 20.01], [7.49, 1.97, 22.23], [7.48, 0.4, 24.42], [8.83, 2.74, 2.22], [8.82, 4.31, 4.42], [7.46, 3.52, 6.65], [8.82, 2.73, 8.86], [8.82, 4.29, 11.07], [7.49, 3.55, 13.33], [8.86, 4.33, 15.57], [8.85, 2.76, 17.78], [7.5, 3.54, 20.01], [8.85, 4.32, 22.22], [8.84, 2.75, 24.43], [8.83, -1.97, 2.22], [8.82, -0.4, 4.42], [7.45, -1.18, 6.62], [8.78, -1.93, 8.8], [8.82, -0.4, 11.08], [7.5, -1.17, 13.33], [8.82, -0.38, 15.62], [8.85, -1.96, 17.79], [7.49, -1.17, 20.01], [8.85, -0.39, 22.22], [8.84, -1.96, 24.42], [10.19, 0.39, 2.22], [10.19, 1.95, 4.42], [8.83, 1.17, 6.64], [10.18, 0.38, 8.87], [10.18, 1.96, 11.09], [8.83, 1.24, 13.32], [10.21, 1.97, 15.58], [10.21, 0.4, 17.79], [8.85, 1.18, 20.01], [10.21, 1.97, 22.22], [10.2, 0.39, 24.42], [11.55, 2.74, 2.22], [11.55, 4.31, 4.42], [10.18, 3.51, 6.62], [11.54, 2.73, 8.87], [11.54, 4.3, 11.08], [10.22, 3.54, 13.33], [11.56, 4.29, 15.62], [11.57, 2.74, 17.81], [10.21, 3.54, 20.01], [11.56, 4.32, 22.22], [11.56, 2.75, 24.43], [11.55, -1.97, 2.22], [11.55, -0.4, 4.42], [10.18, -1.18, 6.64], [11.55, -1.97, 8.82], [11.54, -0.38, 11.08], [10.18, -0.96, 13.48], [11.59, -0.38, 15.62], [11.58, -1.95, 17.79], [10.21, -1.17, 20.0], [11.56, -0.39, 22.22], [11.56, -1.96, 24.43], [12.91, 0.39, 2.22], [12.9, 1.96, 4.42], [11.54, 1.17, 6.64], [12.9, 0.38, 8.87], [12.9, 1.94, 11.08], [11.61, 1.22, 13.34], [12.94, 1.97, 15.58], [12.94, 0.4, 17.8], [11.57, 1.18, 20.01], [12.92, 1.96, 22.23], [12.92, 0.4, 24.42], [15.63, 0.39, 2.22], [15.62, 1.96, 4.42], [14.26, 1.17, 6.65], [15.62, 0.38, 8.87], [15.6, 1.96, 11.07], [14.3, 1.18, 13.33], [15.66, 1.96, 15.57], [15.65, 0.4, 17.78], [14.29, 1.18, 20.01], [15.64, 1.97, 22.22], [15.64, 0.4, 24.43], [2.7, 2.34, 12.46]]}, "run_times": ["search for forms and paths on the learned potential PET-MAD, 11 runs (108 to 145 atoms): 2 to 297 s each on 8 vCPUs (AMD EPYC, Intel Xeon).", "search for forms and paths on the learned potential PET-MAD (145 atoms): 809 s on 16 vCPUs (AMD EPYC).", "r²SCAN relaxations of forms, paths and saddles in the DFT code, 5 runs (144 to 145 atoms): 434 to 895 s each on 16 vCPUs (AMD EPYC, Intel Xeon).", "r²SCAN single point, with a search for lower electronic states, in the DFT code, 10 runs (108 to 145 atoms): 472 to 3,400 s each on 16 vCPUs (AMD EPYC, AMD EPYC 9755, Intel Xeon, Intel Xeon 6975P-C).", "PBEsol stresses of the perfect crystal, for its lattice, in the DFT code (1 atoms): 5 s on 16 vCPUs (AMD EPYC).", "PBEsol single point, with a search for lower electronic states, in the DFT code, 5 runs (108 to 145 atoms): 110 to 843 s each on 16 vCPUs (AMD EPYC, Intel Xeon).", "RPBE stresses of the perfect crystal, for its lattice, in the DFT code (1 atoms): 5 s on 16 vCPUs (AMD EPYC).", "RPBE single point, with a search for lower electronic states, in the DFT code, 5 runs (108 to 145 atoms): 113 to 904 s each on 16 vCPUs (AMD EPYC, Intel Xeon).", "r²SCAN single point, with a search for lower electronic states, in the DFT code, 2 runs (108 to 144 atoms): 49 to 61 s each on one H200.", "PBEsol single point, with a search for lower electronic states, in the DFT code, 4 runs (108 to 144 atoms): 20 to 28 s each on one H100.", "RPBE single point, with a search for lower electronic states, in the DFT code, 4 runs (108 to 144 atoms): 21 to 28 s each on one H100.", "r²SCAN relaxations of forms, paths and saddles in the DFT code, 4 runs (108 to 109 atoms): 224 to 365 s each on 8 vCPUs (AMD EPYC)."]}